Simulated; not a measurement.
{"formula": "LiLuF4", "space_group": "I4_1/a", "property": "the elastic constants, and the bulk, shear and Young's moduli", "method": {"name": "small strains, starting from the crystal as relaxed in r²SCAN+D3", "program": "our DFT code", "run_in": "r²SCAN+D3", "as_run": ["Our DFT code strained the relaxed crystal, in r²SCAN+D3."], "in_general": "The cell is strained slightly along each independent direction, its atoms are relaxed, and the elastic constants are read from the stresses, in the ground state's own method and magnetic order. The moduli are Hill's means for a dense polycrystal at 0 K. They say how a perfect crystal gives at first, and nothing of when it yields or breaks. Our DFT code, VASP or ABINIT gives the forces and stresses, and our own scripts fit the constants to them. Outside our DFT code they also relax the atoms, and they correct VASP's stress for its cutoff."}, "notes": ["Our DFT code strained the relaxed crystal, in r²SCAN+D3."], "structure": {"origin_choice": 2, "cell": {"a": 5.089, "c": 10.488}, "sites": [["Li", "4a", 0, 0.25, 0.125], ["Lu", "4b", 0, 0.25, 0.625], ["F", "16f", 0.1663, 0.032, 0.794]], "relaxed_in": "r²SCAN+D3", "starting_structure": "a guess, made by putting other elements into another crystal's structure, and relaxing or resizing it with learned potentials"}, "values": {"bulk_modulus_in_GPa": 96, "shear_modulus_in_GPa": 35, "Young's_modulus_in_GPa": 95}, "notes_on_the_results": {"notes": ["Elastic constants in GPa (atoms relaxed under strains of about 1%, x along a and y in the plane of a and b): C₁₁ = 141, C₁₂ = 61.6, C₁₃ = 70.1, C₃₃ = 187, C₄₄ = 43.2, C₆₆ = 21.5, C₁₆ = 13.9.", "A polycrystal, by Hill's mean: bulk modulus 95.8 GPa, shear modulus 35.4 GPa, Young's modulus 94.5 GPa, Poisson's ratio 0.34."]}, "run_times": {"this_calculation": ["Our DFT code, r²SCAN+D3 relaxation in a fixed cell for the elastic constants, 4 runs (12 atoms, 128 k-points, 4 steps): 22 to 33 s each on 16 vCPUs (Intel Xeon), summing to 1.7 min.", "Our DFT code, r²SCAN+D3 relaxation in a fixed cell for the elastic constants (12 atoms, 128 k-points, 1 step): 14 s on 4 vCPUs (Intel Xeon).", "Together these used 28 vCPU-minutes."]}}